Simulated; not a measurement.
{"series": "Local modes of an interstitial O paired with another defect, in bixbyite Y₂O₃", "what_changes": "the partner, with the pair's charge", "about": "These values are gathered from the members' own records, and the series may have further members that aren't given here. A pair of members is compared in the methods that have both. The methods disagree on it if two put it in opposite orders, each by more than any stated margin, and it's otherwise too close to tell if one is within that margin. Signs are counted likewise. A percentage is null where the mean size is within the margin. Agreement between methods doesn't show that they're right.", "quantities": [{"quantity": "the harmonic wavenumber of the highest local vibrational mode of the defect's light atoms and their neighbours, in cm⁻¹", "methods_and_checks": ["Plane-wave PAW DFT in VASP, by finite displacements, in cells of 64 to 224 sites. Each method relaxes the defect itself, on one fixed lattice. A mode counts as local only outside the host's phonon bands, so a defect with none may still vibrate faster than one whose mode lies in a gap between them. Another method's value is for the mode that is highest in r²SCAN, though it may not be that method's own highest. It's r²SCAN's value times their ratio, which may be from a smaller cell or fewer k-points. A small v is a vacancy. For modes of heavier atoms, r²SCAN passed a check against 45 measured lines in semiconductors, with none in an oxide. It found no mode for one. Its harmonic values of the rest were 2.0% off on average and 9% at worst, and its changes between defects in one host were 8% off, with the right sign in 269 of the 270 that were over 3%. HSE06 was about 2% off, and PBEsol and RPBE 3 to 4% too low."], "members": [{"member": "O_i–O_i(-2)", "note": "In r²SCAN it lies 45% above the host's phonon bands. The light atom with the largest share is O (46%), which is nearest to O at 1.48 Å and Y at 2.21 Å.", "r²SCAN": 900.0, "HSE06": 983.0, "PBEsol": 891.0, "RPBE": 863.0}, {"member": "O_i–O_i(0)", "note": "In r²SCAN it lies 52% above the host's phonon bands. The light atom with the largest share is O (40%), which is nearest to O at 1.47 Å and Y at 2.22 Å.", "r²SCAN": 943.0, "HSE06": 1026.0, "PBEsol": 929.0, "RPBE": 899.0}, {"member": "Al_Y–O_i(+2)", "note": "In r²SCAN it lies 45% above the host's phonon bands. The light atom with the largest share is O (53%), which is nearest to O at 1.45 Å and O at 1.46 Å.", "r²SCAN": 899.0, "HSE06": 1001.0, "PBEsol": 870.0, "RPBE": 842.0}, {"member": "Al_Y–O_i(-2)", "note": "In r²SCAN it lies 27% above the host's phonon bands. The light atom with the largest share is O (68%), which is nearest to Al at 1.75 Å and Y at 2.21 Å.", "r²SCAN": 787.0, "HSE06": 789.0, "PBEsol": 756.0, "RPBE": 755.0}, {"member": "Al_Y–O_i(0)", "note": "In r²SCAN it lies 41% above the host's phonon bands. The light atom with the largest share is O (45%), which is nearest to O at 1.49 Å and Al at 1.93 Å.", "r²SCAN": 873.0, "HSE06": 974.0, "PBEsol": 863.0, "RPBE": 828.0}, {"member": "Si_Y–O_i(+1)", "note": "In r²SCAN it lies 53% above the host's phonon bands. The light atom with the largest share is O (49%), which is nearest to O at 1.47 Å and Si at 1.75 Å.", "r²SCAN": 946.0, "HSE06": 1041.0, "PBEsol": 923.0, "RPBE": 900.0}, {"member": "Si_Y–O_i(-1)", "note": "In r²SCAN it lies 51% above the host's phonon bands. The light atom with the largest share is O (68%), which is nearest to Si at 1.63 Å and Y at 2.27 Å.", "r²SCAN": 933.0, "HSE06": 942.0, "PBEsol": 904.0, "RPBE": 905.0}, {"member": "Ge_Y–O_i(+1)", "note": "In r²SCAN it lies 45% above the host's phonon bands. The light atom with the largest share is O (46%), which is nearest to O at 1.47 Å and Ge at 1.93 Å.", "r²SCAN": 897.0, "HSE06": 995.0, "PBEsol": 883.0, "RPBE": 851.0}, {"member": "Ge_Y–O_i(+2)", "note": "In r²SCAN it lies 44% above the host's phonon bands. The light atom with the largest share is O (48%), which is nearest to O at 1.43 Å and Ge at 1.95 Å.", "r²SCAN": 890.0, "HSE06": 978.0, "PBEsol": 944.0, "RPBE": 895.0}, {"member": "Zr_Y–O_i(+1)", "note": "In r²SCAN it lies 48% above the host's phonon bands. The light atom with the largest share is O (47%), which is nearest to O at 1.48 Å and Zr at 2.14 Å.", "r²SCAN": 918.0, "HSE06": 1003.0, "PBEsol": 911.0, "RPBE": 881.0}, {"member": "Zr_Y–O_i(-1)", "note": "In r²SCAN it lies 9% above the host's phonon bands. The light atom with the largest share is O (36%), which is nearest to Zr at 2.06 Å and Y at 2.26 Å.", "r²SCAN": 677.0, "HSE06": 682.0, "PBEsol": 654.0, "RPBE": 665.0}, {"member": "Zr_Y–O_i(-2)", "note": "In r²SCAN it lies 9% above the host's phonon bands. The light atom with the largest share is O (35%), which is nearest to Zr at 2.06 Å and Y at 2.25 Å.", "r²SCAN": 676.0, "HSE06": 680.0, "PBEsol": 651.0, "RPBE": 663.0}, {"member": "Hf_Y–O_i(+1)", "note": "In r²SCAN it lies 48% above the host's phonon bands. The light atom with the largest share is O (47%), which is nearest to O at 1.48 Å and Hf at 2.13 Å.", "r²SCAN": 915.0, "HSE06": 1000.0, "PBEsol": 906.0, "RPBE": 875.0}, {"member": "Hf_Y–O_i(-1)", "note": "In r²SCAN it lies 11% above the host's phonon bands. The light atom with the largest share is O (36%), which is nearest to Hf at 2.06 Å and Y at 2.25 Å.", "r²SCAN": 685.0, "HSE06": 688.0, "PBEsol": 660.0, "RPBE": 669.0}, {"member": "Hf_Y–O_i(-2)", "note": "In r²SCAN it lies 11% above the host's phonon bands. The light atom with the largest share is O (31%), which is nearest to Hf at 2.07 Å and Y at 2.25 Å.", "r²SCAN": 685.0, "HSE06": 687.0, "PBEsol": 659.0, "RPBE": 670.0}], "agreement": {"margin": 10.0, "all methods": {"on_each_member's_sign": {"agree": 15, "disagree": 0}, "on_each_pair's_order": {"agree": 71, "disagree": 15, "too_close_to_tell": 19}}, "HSE06 against r²SCAN": {"on_each_member's_sign": {"agree": 15, "disagree": 0}, "on_each_pair's_order": {"agree": 77, "disagree": 7, "too_close_to_tell": 21}, "mean_difference": 56.3, "mean_absolute_difference_as_percent_of_the_mean_size": 6.7, "mean_absolute_difference_in_changes_between_members_as_percent_of_their_mean_size": 41.5}, "PBEsol against r²SCAN": {"on_each_member's_sign": {"agree": 15, "disagree": 0}, "on_each_pair's_order": {"agree": 82, "disagree": 5, "too_close_to_tell": 18}, "mean_difference": -14.7, "mean_absolute_difference_as_percent_of_the_mean_size": 2.6, "mean_absolute_difference_in_changes_between_members_as_percent_of_their_mean_size": 15.9}, "RPBE against r²SCAN": {"on_each_member's_sign": {"agree": 15, "disagree": 0}, "on_each_pair's_order": {"agree": 84, "disagree": 2, "too_close_to_tell": 19}, "mean_difference": -30.9, "mean_absolute_difference_as_percent_of_the_mean_size": 3.7, "mean_absolute_difference_in_changes_between_members_as_percent_of_their_mean_size": 17.0}}}]}